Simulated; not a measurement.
{"formula": "HfS2", "space_group": "P-3m1", "property": "core-level binding energy in X-ray photoemission", "of": {"line": "Hf 4f7/2"}, "method": {"name": "HSE06 without the valence electrons' spin–orbit coupling, with a core electron taken out of one atom in a supercell of 36 atoms, and the valence electrons relaxed (ΔSCF)", "program": "dft", "known_error": "In our tests without moments, this calculation in HSE06 put 15 measured lines of elements past Ti too low by 0.4 to 2.8 eV, so only differences between one element's crystals should be set against measurements."}, "notes": ["The hole leaves the supercell charged. The DFT code adds 0.31 eV for its periodic images, with the electrons' permittivity of 4.8 to 8.8 that it gives in r²SCAN.", "Counted from the valence band's top, an energy tells as much of that top as of the atom's charge, and a spectrum that is counted from the Fermi level would lie higher.", "The energies are the calculation's own, with no measured line to set their scale. In the supercell, the DFT code's search for a lower state of the electrons was off. Satellites, vibrations and surfaces are left out.", "The remaining notes are on the crystal's structure and ground state.", "A crystal with this formula and space group has been made, but this one began from another, predicted structure, and needn't have the same arrangement of atoms.", "The gap in r²SCAN+rVV10 is typically 20 to 30% too narrow, by our tests."], "caution": "The crystal's structure or ground state is in some doubt; see the notes after the results.", "values": {"binding_energy_from_the_valence_band_top_eV": 15.15, "counted_from": "the valence band's top"}, "structure": {"cell": {"a": 3.63, "c": 5.88}, "sites": [["Hf", "1a", 0, 0, 0], ["S", "2d", "1/3", "2/3", 0.2446]], "relaxed_in": "r²SCAN+rVV10", "starting_structure": "a guess, made by putting other elements into another crystal's structure, and relaxing or resizing it with learned potentials"}, "ground_state": {"method": "r²SCAN+rVV10", "program": "dft", "energy_above_hull_meV_per_atom": 0, "magnetic_order": "none"}, "notes_on_the_results": {"notes": ["The same calculation in plain r²SCAN gives 15.99 eV. Part of that difference is the core's own, and alike in all of the element's crystals.", "The remaining notes are on the crystal's structure and ground state.", "The crystal's relaxation began in space group P-3m1 with 9 atoms in the primitive cell, and ended within 0.03 Å of a smaller cell in that group.", "Only estimates put some other structures of this formula higher, so one may still be lower. They rest on stored DFT results in the DFT code's r²SCAN, shifted by a fit to the scale of the DFT code's r²SCAN+rVV10. Only the shift depends on structures that a learned potential relaxed."]}, "run_times": {"this_property": ["HSE06 single point (3 atoms, 144 k-points): 8 s on 16 vCPUs (AMD EPYC).", "r²SCAN DFPT permittivity and Born charges with their ground state (3 atoms, 320 k-points, 1,152-point k-mesh for the density and further k-points of its own for the field's response): 34 s on 4 vCPUs (AMD EPYC).", "pydefect, image-charge correction: 3 s on 4 vCPUs (AMD EPYC).", "HSE06 ΔSCF core-level binding energy from a ground state and a spin-polarised core-hole run (36 atoms, 12 k-points): 26 min on 32 vCPUs (AMD EPYC).", "r²SCAN+rVV10 single point (3 atoms, 144 k-points): 7 s on 4 vCPUs (AMD EPYC).", "r²SCAN single point (3 atoms, 144 k-points): 5 s on 4 vCPUs (AMD EPYC).", "r²SCAN ΔSCF core-level binding energy from a ground state and a spin-polarised core-hole run (36 atoms, 12 k-points): 62 s on 16 vCPUs (AMD EPYC).", "Together these used 14 vCPU-hours."]}}